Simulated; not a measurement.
{"title": "Ordered monolayers of R–NH₂ (R = 1H,1H,2H,2H-perfluorodecyl) on bare Ti(0001)", "method": "Plane-wave PAW DFT in VASP 6.6.1, at 0 K with no vibrations. rev-vdW-DF2 relaxed the structures, and r²SCAN+rVV10, optB88-vdW and BEEF-vdW are single points on those. The three vdW-DFs use VASP's recommended PAW datasets at 500 eV, and r²SCAN+rVV10 harder ones at 600 eV. The single points have real-space projectors, a dipole correction and on a metal a finer mesh of k-points than the relaxations. Smearing is Gaussian, of 0.15 eV on a metal and otherwise 0.03, and energies are extrapolated to none. At each density, rigid molecules with extended chains were packed from random starts, the learned potential PET-MAD-S with D3 relaxed and varied the best of those, and DFT relaxed the lowest few. The free molecule is the lowest of up to four conformers, with its chain extended.", "known_errors": "This kind of calculation missed our marks against measured monolayers, each of which was compared at its measured density, or else at the one with the lowest energy per molecule. For 33 layers the change of work function was off by 0.5 to 0.6 eV (69 to 87%, by the functional), mostly too negative, which is about as poor as guessing one value. Only 8 of those were measured from a clean face, and there rev-vdW-DF2 was off by 0.4 eV (56%). The tilts of 22 were off by 23° (109%), mostly too large. The thicknesses of 13 were off by 18%, and the densities of 18 by 19%, both mostly too small. The energies are unchecked. A second, harder search of 55 random layers found a packing over 0.1 eV lower for 3 of them, by up to 0.3 eV (16%). It moved their changes of work function, which depend strongly on the packing, by about 0.14 eV (12%) on average, and by up to 1.6 eV. Finer k-points moved 16 layers' energies by at most 0.02 eV (0.3% on average). The layer is a perfect crystal with at most three molecules in its cell, on a flat face. So small a cell can space the heads unevenly, which overstates a layer's crowding. A real layer has disordered chains, domains and pinholes, and may rebuild the face, as thiolates do on Cu, Ag and Au by binding adatoms. The search started from the stated form of the head, with acidic protons free to move, so another form may be lower. No barrier to forming the layer, or to its falling apart, was calculated. The energies leave out the entropy that a gas loses on binding, and any solvent, so they don't by themselves say which density forms. ", "face": {"name": "bare Ti(0001)", "made": "The slab was cut from the bulk crystal, with 4 atomic layers. The lowest 2 are held at the bulk's places. It keeps the lattice constants of r²SCAN+rVV10, and was relaxed again in each layer's own cell.", "caveat": "This slab's lowest state is magnetic in r²SCAN+rVV10, and more weakly so in RPBE, which wasn't checked against a measurement. The values here are with no spin."}, "molecule": {"formula": "C₁₀H₆F₁₇N", "smiles": "NCCC(F)(F)C(F)(F)C(F)(F)C(F)(F)C(F)(F)C(F)(F)C(F)(F)C(F)(F)F", "R": "1H,1H,2H,2H-perfluorodecyl"}, "equation": "R–NH₂ → RNH₂*", "notation": "* marks what is on the face, and a negative energy is downhill from the clean face and the gas. A tilt is from the face's normal, and the thickness runs from the clean face's highest atom to each molecule's highest, both other than H, and is averaged over the cell's molecules. The change of work function is that of the vacuum level over the face, against that under the slab.", "layers": [{"molecules_per_nm²": 3.37, "area_per_molecule_Å²": 29.7, "molecules_in_the_cell": 1, "k_points": "7×8", "energy_of_the_equation_per_molecule_eV": {"rev-vdW-DF2": -1.81, "r²SCAN+rVV10": -2.1, "optB88-vdW": -2.29, "BEEF-vdW": -1.83}, "energy_per_area_in_rev-vdW-DF2_eV_per_nm²": -6.1, "change_of_work_function_eV": {"rev-vdW-DF2": -1.25, "r²SCAN+rVV10": -1.45, "optB88-vdW": -1.25, "BEEF-vdW": -1.13}, "work_function_of_the_clean_slab_eV": {"rev-vdW-DF2": 4.58, "r²SCAN+rVV10": 4.62, "optB88-vdW": 4.58, "BEEF-vdW": 4.53}, "tilt_of_each_tail_degrees": [31], "thickness_Å": 14.3, "gauche_bonds_within_the_cell's_tails": 0, "each_molecule's_bonds_to_the_face_Å": ["N–Ti 2.24"], "packings_relaxed_with_the_potential": 77, "DFT's_other_packings_above_it_eV_per_molecule": [0.05, 0.05], "doubts": ["Some of these results are doubtful; see the notes after them."], "notes_on_the_results": {"doubts": ["A run with spin in rev-vdW-DF2, on the relaxations' k-points, kept 2.7 μB a cell, which the values leave out."]}}, {"molecules_per_nm²": 2.69, "area_per_molecule_Å²": 37.1, "molecules_in_the_cell": 1, "k_points": "6×9", "energy_of_the_equation_per_molecule_eV": {"rev-vdW-DF2": -1.85, "r²SCAN+rVV10": -2.19, "optB88-vdW": -2.35, "BEEF-vdW": -1.75}, "energy_per_area_in_rev-vdW-DF2_eV_per_nm²": -5.0, "change_of_work_function_eV": {"rev-vdW-DF2": -1.1, "r²SCAN+rVV10": -1.25, "optB88-vdW": -1.1, "BEEF-vdW": -1.03}, "work_function_of_the_clean_slab_eV": {"rev-vdW-DF2": 4.56, "r²SCAN+rVV10": 4.62, "optB88-vdW": 4.58, "BEEF-vdW": 4.53}, "tilt_of_each_tail_degrees": [51], "thickness_Å": 11.7, "gauche_bonds_within_the_cell's_tails": 0, "each_molecule's_bonds_to_the_face_Å": ["N–Ti 2.22"], "packings_relaxed_with_the_potential": 80, "DFT's_other_packings_above_it_eV_per_molecule": [0.02, 0.06], "doubts": ["Some of these results are doubtful; see the notes after them."], "notes_on_the_results": {"doubts": ["A run with spin in rev-vdW-DF2, on the relaxations' k-points, kept 2.9 μB a cell, which the values leave out."]}}, {"molecules_per_nm²": 2.25, "area_per_molecule_Å²": 44.5, "molecules_in_the_cell": 1, "k_points": "6×7", "energy_of_the_equation_per_molecule_eV": {"rev-vdW-DF2": -1.81, "r²SCAN+rVV10": -2.1, "optB88-vdW": -2.25, "BEEF-vdW": -1.74}, "energy_per_area_in_rev-vdW-DF2_eV_per_nm²": -4.1, "change_of_work_function_eV": {"rev-vdW-DF2": -1.04, "r²SCAN+rVV10": -1.2, "optB88-vdW": -1.05, "BEEF-vdW": -0.96}, "work_function_of_the_clean_slab_eV": {"rev-vdW-DF2": 4.57, "r²SCAN+rVV10": 4.63, "optB88-vdW": 4.58, "BEEF-vdW": 4.53}, "tilt_of_each_tail_degrees": [56], "thickness_Å": 11.1, "gauche_bonds_within_the_cell's_tails": 0, "each_molecule's_bonds_to_the_face_Å": ["N–Ti 2.23"], "packings_relaxed_with_the_potential": 80, "DFT's_other_packings_above_it_eV_per_molecule": [0.06, 0.07], "doubts": ["Some of these results are doubtful; see the notes after them."], "notes_on_the_results": {"doubts": ["A run with spin in rev-vdW-DF2, on the relaxations' k-points, kept 4.2 μB a cell, which the values leave out."]}}], "between_the_densities": {"molecules_per_nm²_with_the_lowest_energy_per_molecule": {"rev-vdW-DF2": 2.69, "r²SCAN+rVV10": 2.69, "optB88-vdW": 2.69, "BEEF-vdW": 3.37}, "one_density_is_within_0.05_eV_of_the_lowest_in_every_method": false, "energy_of_each_added_molecule_eV": {"from 2.25 to 2.69 per nm²": {"rev-vdW-DF2": -2.0, "r²SCAN+rVV10": -2.7, "optB88-vdW": -2.9, "BEEF-vdW": -1.8}, "from 2.69 to 3.37 per nm²": {"rev-vdW-DF2": -1.7, "r²SCAN+rVV10": -1.7, "optB88-vdW": -2.1, "BEEF-vdW": -2.2}}, "note": "An added molecule's energy is a small difference between two layers, which magnifies their errors several times."}, "structure_of_one_layer": {"molecules_per_nm²": 3.37, "cell_Å": [[-5.855, 0.0, 0.0], [0.0, -5.071, 0.0], [0.0, 0.0, 42.0]], "atoms_Å": ["Ti -4.39 -0.85 1.00 held", "Ti -2.93 -1.69 3.31 held", "Ti -4.31 -0.85 5.70", "Ti -2.95 -1.68 8.28", "Ti -1.46 -0.85 1.00 held", "Ti 0.00 -1.69 3.31 held", "Ti -1.55 -0.86 5.71", "Ti -5.85 -1.74 7.73", "Ti -2.93 -3.38 1.00 held", "Ti -1.46 -4.23 3.31 held", "Ti -2.94 -3.27 5.68", "Ti -1.52 -4.17 7.78", "Ti 0.00 -3.38 1.00 held", "Ti -4.39 -4.23 3.31 held", "Ti -5.86 -3.48 5.62", "Ti -4.35 -4.19 7.80", "N -2.90 -1.65 10.52", "C -1.65 -1.22 11.17", "C -1.77 -1.11 12.70", "C -0.50 -0.52 13.28", "F -0.26 0.74 12.75", "F 0.60 -1.30 12.95", "C -0.55 -0.37 14.84", "F -1.50 0.58 15.11", "F -0.96 -1.56 15.36", "C 0.81 0.03 15.53", "F 1.67 -1.02 15.38", "F 1.32 1.11 14.88", "C 0.68 0.36 17.06", "F -0.15 1.44 17.20", "F 0.13 -0.72 17.68", "C 2.05 0.71 17.77", "F 2.58 1.80 17.15", "F 2.89 -0.35 17.61", "C 1.92 1.02 19.30", "F 1.43 -0.09 19.93", "F 1.04 2.05 19.47", "C 3.27 1.42 19.99", "F 4.19 0.42 19.80", "F 3.74 2.57 19.43", "C 3.17 1.66 21.54", "F 2.84 0.53 22.19", "F 4.39 2.07 21.97", "F 2.27 2.62 21.82", "H -3.69 -1.04 10.76", "H -3.16 -2.61 10.79", "H -1.36 -0.25 10.74", "H -0.86 -1.94 10.89", "H -2.61 -0.44 12.98", "H -1.95 -2.09 13.16"]}, "run_times": ["rev-vdW-DF2 relaxation of a molecule in VASP, with the learned potential PET-MAD-S choosing the steps, 2 runs (34 atoms): 573 to 950 s each on 32 vCPUs (AMD EPYC, Intel Xeon).", "single points of a molecule in VASP, in rev-vdW-DF2, optB88-vdW, BEEF-vdW (34 atoms): 1,063 s on 32 vCPUs (AMD EPYC).", "single points of a molecule in VASP, in r²SCAN+rVV10 (34 atoms): 461 s on 32 vCPUs (AMD EPYC).", "search over packings with the learned potential PET-MAD-S and D3, 3 runs (50 to 58 atoms): 180 to 475 s each on 16 vCPUs (AMD EPYC, Intel Xeon).", "rev-vdW-DF2 relaxation in VASP, with the learned potential PET-MAD-S choosing the steps, 11 runs (16 to 50 atoms): 787 to 12,545 s each on 16 vCPUs (AMD EPYC, Intel Xeon).", "single points in VASP, in rev-vdW-DF2, optB88-vdW, BEEF-vdW, 7 runs (16 to 50 atoms): 2,045 to 4,948 s each on 16 vCPUs (AMD EPYC, Intel Xeon).", "single points in VASP, in r²SCAN+rVV10, 6 runs (16 to 58 atoms): 3,545 to 11,019 s each on 32 vCPUs (AMD EPYC, Intel Xeon).", "single points in VASP, in rev-vdW-DF2, with spin (50 atoms): 1,819 s on 16 vCPUs (AMD EPYC).", "rev-vdW-DF2 relaxation in VASP, with the learned potential PET-MAD-S choosing the steps, 6 runs (54 to 58 atoms): 4,883 to 11,188 s each on 32 vCPUs (AMD EPYC, Intel Xeon).", "single points in VASP, in rev-vdW-DF2, optB88-vdW, BEEF-vdW, 3 runs (54 to 58 atoms): 3,378 to 4,844 s each on 32 vCPUs (AMD EPYC, Intel Xeon).", "single points in VASP, in rev-vdW-DF2, with spin, 2 runs (54 to 58 atoms): 1,833 to 2,236 s each on 32 vCPUs (AMD EPYC)."]}